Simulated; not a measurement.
{"subject": "The ideal tensile strength of the (10-12)[1-210] symmetric tilt boundary of Ti (hcp), with Cd in place of Ti", "series": ["Tensile strength of the (10-12)[1-210] symmetric tilt boundary of Ti (hcp) with guests, at 2.5 atoms per nm²", "Tensile strength of grain boundaries of Ti (hcp) with Cd"], "method": "Plane-wave PAW DFT in VASP 6.6.1 (our patched build, which its runs name), at 0 K, without vibrations or spin–orbit coupling. A periodic bicrystal is stretched along its boundaries' normal, with its width held at the bulk's and no shear strain, and its atoms are relaxed at each step. The strength is the highest normal stress on that path. r²SCAN, PBEsol and RPBE each have a path of their own, on their own lattice and with their own random shaking. The cell is too small for a crack or a dislocation to start locally, so this is an ideal strength, far above a real one. The cell has 64 sites, is 5.9 Å across at its narrowest, and has two equivalent boundaries about 14 Å apart. Their starting form was proposed by a search on potentials, relaxed by DFT in our DFT code, and scaled to VASP's lattice. Strains count from that clean cell's height. Each boundary has one Cd atom for every 0.41 nm², started at the site that was lowest for it in a wider cell, though another may be lower at this coverage. Whether so much would gather there isn't tested. A large guest's path starts compressed, and that of a small one on a site may start stretched. The clean boundary is pulled in the same cell, which may be wider than its smallest repeat, and so weaker. The steps are of 3% strain, until the stress has fallen by a fifth, or for three steps after its highest. A bicrystal goes on past such a fall while it has slid more than it has opened, and for up to six steps after its highest while its stress is rising again. Two more, of 1.5% and 0.75%, then start from the highest point so far, and from any earlier peak that it fell a fifth from. Each step's start is shaken by 0.02 Å, and relaxed without symmetry, by an optimiser of ours, to 0.008 eV/Å, or until its stress is 30% under the highest. So a stress that is marked as not fully relaxed shows only where we stopped, and might have fallen to nothing. No test for saddles follows, and the highest point usually lies slightly past an instability. The datasets are Cd and Ti_sv, the cutoff is 450 eV, and the Gaussian smearing is 0.15 eV. The bicrystal's mesh is 5×4×1. Stresses are corrected for the basis's own (Pulay) stress, which was found from the bulk's energies, and is +0.5 GPa in r²SCAN. The k-points that are listed for the lattice's runs are counted before the crystal's symmetry reduced them. The paths have no spin. r²SCAN's highest point is also solved from a start with parallel moments on its transition metals, though a rough first run in PBEsol can remove weak ones.", "known_errors": "In our tests, other shaking and a finer k-mesh changed 15 strengths of six boundaries by a median 2%, but one by over 10% (Cu with Bi), and moved Cu's stresses before the peak by up to 9% of its strength, and Al's by about 5%. Merely rerunning an Ir boundary that rearranges changed its strength by up to 12%. Doubling the cell's narrow side lowered the strength of Mo's Σ5 (310) by 11%, and made the Σ3 (111) of Mo and W give way sooner too, but didn't change that of NiAl's Σ5 (310). A second code, our DFT code, with the unstretched cell's height and shear relaxed, gave seven r²SCAN strengths from 5% lower to 0.5% higher. ", "lab_check": "This sort passed its lab check, of the sign of a guest's effect in metals, but with no margin. By the median of two or three boundaries, r²SCAN had the right sign for 36 of 37 pairs of guest and metal that mechanical tests find embrittled, and for 4 of 6 that they find strengthened. Three of those six changes are within 2% of zero, and it wrongly has Th weaken Ir by about 30%. Two more pairs had too few values. Most of the measurements are loose, and the strengths' sizes are unchecked.", "doubts": ["Some of these results are doubtful; see the notes after them."], "the_clean_boundary": {"strain_percent_and_stress_GPa": {"r²SCAN": [[0.0, -0.1], [3.0, 4.5], [6.0, 8.4], [9.0, 11.5], [12.0, 14.0], [15.0, 16.2], [18.0, 18.2], [19.5, 19.1], [20.25, 19.5], [21.0, 16.4], [24.0, 16.6], [27.0, 16.6], [30.0, 16.6]], "PBEsol": [[0.0, 0.1], [3.0, 4.5], [6.0, 8.0], [9.0, 11.1], [12.0, 13.7], [15.0, 16.0], [18.0, 18.0], [19.5, 18.8], [20.25, 16.1], [21.0, 16.7], [24.0, 16.8], [27.0, 16.0, "not fully relaxed"]], "RPBE": [[0.0, -0.1], [3.0, 3.9], [6.0, 7.3], [9.0, 10.0], [12.0, 12.2], [15.0, 14.1], [18.0, 15.7], [18.75, 15.9], [19.5, 13.7], [21.0, 14.0], [24.0, 14.2], [27.0, 14.3], [30.0, 14.3]]}, "strength_GPa": {"r²SCAN": 19.5, "PBEsol": 18.8, "RPBE": 15.9}, "r²SCAN_at_the_highest_stress": {"mean_sideways_stress_GPa": 11.4, "shear_stress_on_the_plane_GPa": 0.0}, "r²SCAN_structures": {"most_stretched_bond": {"atoms": "Ti–Ti", "length_A": {"at_0_percent": 2.97, "at_the_highest_stress": 4.09}, "its_nearer_atom_from_a_boundary_A": 3.6}, "roomiest_hole": {"at_0_percent": {"radius_to_the_nearest_nucleus_A": 2.0, "that_atom's_first_distance_from_a_boundary_A": 2}, "at_the_highest_stress": {"radius_to_the_nearest_nucleus_A": 2.1, "that_atom's_first_distance_from_a_boundary_A": 7}, "at_30_percent": {"radius_to_the_nearest_nucleus_A": 2.3, "that_atom's_first_distance_from_a_boundary_A": 0}}, "largest_sideways_slip_between_neighbours_A": {"at_the_highest_stress": 0.3, "at_30_percent": 0.5}}}, "the_boundary_with_Cd": {"strain_percent_and_stress_GPa": {"r²SCAN": [[0.0, -1.1], [3.0, 3.5], [6.0, 7.4], [9.0, 10.9], [12.0, 13.8], [15.0, 15.8], [18.0, 16.9], [19.5, 17.0], [20.25, 17.0], [21.0, 16.6, "not fully relaxed"], [24.0, 15.9], [27.0, 16.3], [30.0, 15.8]], "PBEsol": [[0.0, -1.0], [3.0, 3.4], [6.0, 7.2], [9.0, 10.6], [12.0, 13.4], [15.0, 15.6], [18.0, 17.0], [18.75, 16.4], [19.5, 16.9], [21.0, 15.6, "not fully relaxed"], [24.0, 16.0], [27.0, 16.4], [30.0, 16.0]], "RPBE": [[0.0, -1.2], [3.0, 2.8], [6.0, 6.3], [9.0, 9.4], [12.0, 11.8], [15.0, 13.5], [18.0, 13.7], [21.0, 13.9], [24.0, 14.1], [25.5, 14.2], [26.25, 9.9, "not fully relaxed"], [27.0, 9.8, "not fully relaxed"]]}, "strength_GPa": {"r²SCAN": 17.0, "PBEsol": 17.0, "RPBE": 14.2}, "r²SCAN_at_the_highest_stress": {"mean_sideways_stress_GPa": 10.7, "shear_stress_on_the_plane_GPa": 0.1}, "r²SCAN_structures": {"most_stretched_bond": {"atoms": "Ti–Ti", "length_A": {"at_0_percent": 2.91, "at_the_highest_stress": 3.98}, "its_nearer_atom_from_a_boundary_A": 3.7}, "roomiest_hole": {"at_0_percent": {"radius_to_the_nearest_nucleus_A": 2.0, "that_atom's_first_distance_from_a_boundary_A": 7}, "at_the_highest_stress": {"radius_to_the_nearest_nucleus_A": 2.2, "that_atom's_first_distance_from_a_boundary_A": 0}, "at_30_percent": {"radius_to_the_nearest_nucleus_A": 2.6, "that_atom's_first_distance_from_a_boundary_A": 1}}, "largest_sideways_slip_between_neighbours_A": {"at_the_highest_stress": 0.4, "at_30_percent": 1.5}}}, "result": {"strength_GPa": {"r²SCAN": 17.0, "PBEsol": 17.0, "RPBE": 14.2}, "change_from_the_clean_boundary_percent": {"r²SCAN": -12.7, "PBEsol": -9.6, "RPBE": -11.0}, "agreement": "The methods span 17% of the highest strength. In r²SCAN and RPBE it's weaker than the clean boundary. In PBEsol it's within 10% of the clean boundary, which is too close to tell."}, "structure": {"about": "The bicrystal at its highest stress, relaxed in r²SCAN, in Cartesian Å. Its boundaries began near 0.5 and 0.0 of its height.", "cell": [[5.88, 0.0, 0.0], [2.94, 6.892, 0.0], [0.0, 0.0, 32.885]], "atoms": ["Ti 5.87 5.26 32.83", "Ti 5.80 1.18 -0.03", "Ti 7.36 6.87 2.50", "Ti 5.82 4.70 4.22", "Ti 5.83 1.87 4.33", "Ti 7.36 6.66 5.83", "Ti 7.36 3.59 6.60", "Ti 5.90 1.39 8.13", "Ti 5.90 5.51 8.31", "Ti 1.48 3.32 9.83", "Ti 1.48 0.25 10.61", "Ti 5.84 5.04 12.10", "Ti 5.83 2.20 12.22", "Ti 1.48 0.04 13.93", "Ti 5.88 1.64 16.49", "Ti 5.81 5.73 16.46", "Ti 7.36 3.68 18.26", "Ti 1.49 0.27 18.73", "Ti 5.97 2.21 20.53", "Ti 5.95 5.00 20.63", "Ti 1.48 0.44 22.37", "Ti 1.48 3.37 22.90", "Ti 5.91 5.49 24.57", "Ti 5.93 1.40 24.73", "Ti 7.35 3.49 26.39", "Ti 7.35 6.44 26.91", "Ti 5.95 1.89 28.68", "Ti 5.97 4.68 28.77", "Ti 7.36 6.62 30.59", "Ti 1.48 3.22 31.04", "Ti 2.97 5.25 -0.07", "Ti 3.03 1.18 -0.03", "Ti 4.42 3.08 1.85", "Ti 4.42 6.78 2.69", "Ti 3.02 4.70 4.22", "Ti 3.01 1.87 4.33", "Ti 4.42 6.63 5.88", "Ti 4.42 3.54 6.59", "Ti 2.95 1.39 8.13", "Ti 2.95 5.51 8.31", "Ti 4.42 3.37 9.85", "Ti 4.42 0.27 10.55", "Ti 3.02 5.04 12.10", "Ti 3.02 2.20 12.22", "Ti 4.43 0.13 13.74", "Ti 4.43 3.81 14.59", "Ti 2.98 1.65 16.50", "Ti 3.04 5.72 16.46", "Ti 4.42 4.03 18.32", "Ti 4.43 -0.16 18.67", "Ti 2.87 2.22 20.53", "Ti 2.89 5.00 20.64", "Ti 4.42 0.19 22.37", "Ti 4.42 3.19 22.83", "Ti 2.92 5.49 24.57", "Ti 2.91 1.40 24.73", "Ti 4.41 3.72 26.48", "Ti 4.41 6.73 26.94", "Ti 2.88 1.89 28.68", "Ti 2.86 4.68 28.77", "Ti 4.42 7.06 30.64", "Ti 4.41 2.86 30.99", "Cd 7.37 3.66 14.49", "Cd 1.48 3.24 1.95"]}, "notes_on_the_results": {"doubts": ["In r²SCAN, the boundary with Cd didn't converge from its second start of the spins."]}, "run_times": ["r²SCAN stresses of the perfect crystal, for its lattice, in VASP (2 atoms): 201 s on 16 vCPUs (AMD EPYC).", "PBEsol stresses of the perfect crystal, for its lattice, in VASP (2 atoms): 135 s on 16 vCPUs (AMD EPYC).", "RPBE stresses of the perfect crystal, for its lattice, in VASP (2 atoms): 91 s on 16 vCPUs (AMD EPYC).", "r²SCAN relaxation in VASP, 26 runs (64 atoms): 2,603 to 29,435 s each on 32 vCPUs (AMD EPYC, Intel Xeon).", "r²SCAN single point from other starting moments in VASP, 2 runs (64 atoms): 5,585 to 29,930 s each on 32 vCPUs (AMD EPYC, Intel Xeon).", "PBEsol relaxation in VASP, 25 runs (64 atoms): 1,818 to 29,868 s each on 32 vCPUs (AMD EPYC, Intel Xeon).", "RPBE relaxation in VASP, 25 runs (64 atoms): 1,547 to 13,191 s each on 32 vCPUs (AMD EPYC, Intel Xeon)."]}